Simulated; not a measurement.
{"material": "I-4 Ni₃P(110) on P6₃/mmc Li₃P(0001)", "family": "metals on semiconductors and insulators", "design": {"substrate": "Li3P", "film": "Ni3P", "fit": 1}, "method": "One abrupt interface between two stoichiometric slabs in vacuum, at 0 K, with the film strained to the substrate. Indices are on the axes of each space group's standard setting. Each crystal was relaxed beforehand in r²SCAN+rVV10 in VASP. The learned potential PET-MAD ranked its faces and endings, and with D3 chose the arrangement, and but for magnetic metals and some other magnets set the film's thinning and inner displacements and each slab's far face, which DFT holds as they are. r²SCAN+rVV10 in our DFT code (PAW, 480 eV, dipole correction) relaxed up to 6 Å on each side of the interface, and the same atoms of each slab alone, for up to three pairs of endings. The values are those of the pair with the highest work of separation less the cost of its two cuts, which is the potential's less what the bare slabs gain in DFT. Band edges are those of the unstrained bulk crystals in HSE06, plus any spin–orbit shift from r²SCAN in VASP, lined up by the atoms' potentials in each slab's middle, and followed to the interface along any field there.", "check_against_measurements": {"summary": "The barriers were compared with published measurements on 249 pairs, whatever face was measured and with a pair's two barriers related by its measured gap, and were 0.45 eV off for electrons and 0.53 for holes (root mean square), with the largest misses on wide gaps. Their differences between two substrates under one metal beat predicting none, though for electrons only narrowly without the gaps of over 5 eV, but those between two metals on one substrate didn't: they were 0.44 eV off against 0.38, though 70% of those measured at 0.2 eV or more had the right sign. The works were compared with those of 62 pairs, mostly from liquid drops on ceramics or glass and then raised by 28% (the median by which the solid metals' calculated surface energies exceed their liquids' measured surface tensions), and were 0.76 J/m² too high on average, most of all on nitrides, SiC and diamond, and their differences were worse than predicting none (1.04 against 0.54 J/m²). The dipole is unchecked. Where two metals' barriers were calculated to differ by 0.65 eV or more, the measured difference was typically a third of that, so a ranking of metals is the calculation's, and may not hold in real contacts. The 25 electron barriers that were calculated at 0.6 eV or less, with 1.5 eV or more for holes, were 0.5 eV too low on average. About a fifth of the library was added after this comparison: most of its magnets, ordered alloys and semimetals, every crystal of over 24 atoms, and those with Pr, Nd or a noble gas. Eleven electron barriers with those metals, seven of them Cr's, were then 0.77 eV off, or 0.43 without Cr on BN, which was 2.2 eV too low. Three more were stopped unfinished.", "properties": {"electron barrier": {"bar": "missed, with an error in a change of substrate of 0.63 eV, against a bar of 0.40 and 1.31 for predicting no change", "least_change_taken_as_resolved": "0.65 eV"}, "hole barrier": {"bar": "missed, with an error in a change of substrate of 0.80 eV, against a bar of 0.40 and 1.71 for predicting no change", "least_change_taken_as_resolved": "0.8 eV"}}, "failed": {"a barrier's change between two metals on one substrate": "an error of 0.44 eV, against a bar of 0.40 and 0.38 for predicting no change", "work of separation": "an error in a change of 1.04 J/m², against a bar of 0.45 and 0.54 for predicting no change"}}, "known_limit": "Against measurements of liquid metals on crystals with a gap, this method's works of separation did worse than predicting no change. They are those of ideal, clean faces, and can be many times the measured ones, above all on diamond, SiC and nitrides.", "warnings": ["Nothing tests how far the two crystals would react in time, or whether this interface could be grown. Other faces, endings or oxygen contents can give very different values."], "substrate": {"formula": "Li3P", "space_group": "P6_3/mmc", "lattice_lengths_A": [4.221, 4.221, 7.534], "face": "(0001)", "cells_in_the_ending": 1, "outer_planes_before_relaxing": "Li, LiP at 1.3 Å, Li at 2.5 Å", "on_the_relaxed_bare_face": "each element's outermost atom lies at a depth of 0.0 Å for Li and 1.1 Å for P", "hse06_gap_eV": 1.28, "r2scan_rvv10_gap_without_spin_orbit_coupling_eV": 1.05, "spin_orbit_coupling_included": false, "bare_ionisation_energy_eV": 3.4, "bare_electron_affinity_eV": 2.11}, "film": {"formula": "Ni3P", "space_group": "I-4", "lattice_lengths_A": [8.844, 8.844, 4.317], "face": "(110)", "cells_in_the_ending": 1, "outer_planes_before_relaxing": "Ni₂, NiP at 0.4 Å, P at 1.0 Å, Ni at 1.3 Å", "on_the_relaxed_bare_face": "each element's outermost atom lies at a depth of 0.0 Å for Ni and 0.1 Å for P", "note": "The lattice lengths are the unstrained crystal's, and the bare levels the strained film's.", "bare_work_function_eV": 4.88}, "fit": "3 cells of Ni₃P(110) on 5 of Li₃P(0001), with [001] along [11-20], in 77.2 Å² and 216 atoms; the film is strained by −2.2% and −2.6% in the plane and +2.9% along its normal", "values": {"electron_barrier_eV": 0.19, "hole_barrier_eV": 1.09, "work_of_separation_J_per_m2": 1.18, "shortest_distance_across_A": 2.27, "interface_dipole_eV": 2.57}, "standard_errors": {}, "definitions": {"electron_barrier_eV": "The substrate's conduction edge less the Fermi level.", "hole_barrier_eV": "The Fermi level less the substrate's valence edge.", "work_of_separation_J_per_m2": "The energy to part the interface into two relaxed slabs, with the film still strained.", "shortest_distance_across_A": "The shortest distance between an atom of the substrate and one of the film.", "interface_dipole_eV": "How far joining raises the film's levels against the substrate's, from where a common vacuum level puts them."}, "search": ["the learned potential PET-MAD, with D3's dispersion, relaxed 32 placings, and has a work of separation of 1.55 J/m² for this one", "Li₃P ends, before relaxing and in one cell of its face, in Li, LiP at 1.3 Å, Li at 2.5 Å", "Ni₃P ends, before relaxing and in one cell of its face, in Ni₂, NiP at 0.4 Å, P at 1.0 Å, Ni at 1.3 Å"], "other_endings": [], "bonding": "shortest distance across 2.27 Å (P–Li, the film's atom first); contacts within 1.17 times their covalent radii and 0.7 Å of both atoms' shortest: P–Li 7.8 per nm² at 2.27–2.55 Å, Ni–Li 36.3 per nm² at 2.28–2.93 Å, Ni–P 6.5 per nm² at 2.30–2.57 Å", "structure": {"cell_A": [[4.221, 0.0, 0.0], [-2.111, 18.278, 0.0], [0.0, 0.0, 48.0]], "symbols": "Li Li P Li Li Li P Li Li Li P Li Li Li P Li Li Li P Li Li Li P Li Li Li P Li Li Li P Li Li Li P Li Li Li P Li Li Li P Li Li Li P Li Li Li P Li Li Li P Li Li Li P Li Li Li P Li Li Li P Li Li Li P Li Li Li P Li Li Li P Li Li Li P Li Li Li P Li Li Li P Li Li Li P Li Li Li P Li Li Li P Li Li Li P Li Li Li P Li Li Li P Li Li Li P Li Ni Ni P Ni P Ni Ni Ni Ni Ni Ni P Ni P Ni Ni Ni Ni P Ni P Ni Ni Ni Ni Ni Ni P Ni P Ni Ni Ni Ni P Ni P Ni Ni Ni Ni Ni Ni P Ni P Ni Ni Ni Ni P Ni P Ni Ni Ni Ni Ni Ni P Ni P Ni Ni Ni Ni P Ni P Ni Ni Ni Ni Ni Ni P Ni P Ni Ni Ni Ni P Ni P Ni Ni Ni Ni Ni Ni P Ni P Ni Ni", "substrate_atoms": 120, "positions_from_the_learned_potential_A": [[2.11, 1.22, 7.16], [2.11, 18.28, 8.4], [-0.0, 2.44, 8.29], [2.11, 1.22, 9.58], [-0.0, 2.44, 10.81], [0.0, 0.0, 12.05], [2.11, 1.22, 12.05], [0.0, 2.44, 13.3], [2.11, 1.22, 14.57], [0.0, 0.0, 15.82], [0.0, 2.44, 15.82], [2.11, 1.22, 17.07], [0.0, 2.44, 18.34], [0.0, 0.0, 19.59], [2.11, 1.22, 19.59], [0.0, 2.44, 20.84], [2.11, 1.22, 22.1], [0.07, 0.01, 23.34], [0.05, 2.44, 23.43], [2.29, 1.27, 24.63], [0.25, 2.38, 26.0], [-1.82, 18.2, 27.54], [2.49, 1.22, 27.39], [0.88, 2.72, 28.43], [0.0, 4.88, 7.16], [2.11, 3.66, 8.4], [2.11, 6.09, 8.29], [-0.0, 4.87, 9.58], [2.11, 6.09, 10.81], [2.11, 3.66, 12.05], [0.0, 4.87, 12.05], [2.11, 6.09, 13.3], [0.0, 4.87, 14.57], [2.11, 3.66, 15.82], [2.11, 6.09, 15.82], [0.0, 4.87, 17.07], [2.11, 6.09, 18.34], [2.11, 3.66, 19.59], [0.0, 4.87, 19.59], [2.11, 6.09, 20.84], [0.0, 4.87, 22.1], [2.14, 3.67, 23.33], [2.09, 6.1, 23.27], [0.03, 4.84, 24.56], [2.05, 6.19, 25.61], [2.6, 3.69, 27.31], [0.35, 4.92, 27.02], [2.3, 6.09, 27.82], [2.11, 8.53, 7.16], [-0.0, 7.31, 8.4], [-0.0, 9.75, 8.29], [2.11, 8.53, 9.58], [-0.0, 9.75, 10.81], [0.0, 7.31, 12.05], [2.11, 8.53, 12.05], [0.0, 9.75, 13.3], [2.11, 8.53, 14.57], [0.0, 7.31, 15.82], [0.0, 9.75, 15.82], [2.11, 8.53, 17.07], [0.0, 9.75, 18.34], [0.0, 7.31, 19.59], [2.11, 8.53, 19.59], [0.0, 9.75, 20.84], [2.11, 8.53, 22.1], [-0.03, 7.31, 23.33], [-0.05, 9.76, 23.33], [2.0, 8.58, 24.51], [-0.19, 9.75, 25.8], [0.02, 7.32, 27.16], [2.01, 8.51, 26.95], [-0.41, 9.56, 28.2], [0.0, 12.19, 7.16], [2.11, 10.97, 8.4], [2.11, 13.4, 8.29], [-0.0, 12.18, 9.58], [2.11, 13.4, 10.81], [2.11, 10.97, 12.05], [0.0, 12.19, 12.05], [2.11, 13.4, 13.3], [0.0, 12.19, 14.57], [2.11, 10.97, 15.82], [2.11, 13.4, 15.82], [0.0, 12.19, 17.07], [2.11, 13.4, 18.34], [2.11, 10.97, 19.59], [0.0, 12.19, 19.59], [2.11, 13.4, 20.84], [0.0, 12.19, 22.1], [2.07, 10.97, 23.31], [2.1, 13.4, 23.35], [-0.12, 12.13, 24.57], [2.03, 13.26, 25.79], [1.68, 10.93, 27.47], [-0.45, 12.12, 27.18], [1.88, 13.74, 28.21], [2.11, 15.84, 7.16], [-0.0, 14.62, 8.4], [-0.0, 17.06, 8.29], [2.11, 15.84, 9.58], [-0.0, 17.06, 10.81], [0.0, 14.62, 12.05], [2.11, 15.84, 12.05], [0.0, 17.06, 13.3], [2.11, 15.84, 14.57], [0.0, 14.62, 15.82], [0.0, 17.06, 15.82], [2.11, 15.84, 17.07], [0.0, 17.06, 18.34], [0.0, 14.62, 19.59], [2.11, 15.84, 19.59], [0.0, 17.06, 20.84], [2.11, 15.84, 22.1], [0.01, 14.62, 23.31], [0.06, 17.07, 23.35], [2.19, 15.85, 24.52], [0.16, 17.14, 25.82], [-0.07, 14.44, 26.66], [2.21, 15.79, 26.96], [0.18, 16.24, 28.08], [0.58, 3.89, 40.84], [1.54, 1.53, 40.76], [2.71, 3.27, 40.67], [-1.63, 17.59, 40.49], [0.5, 18.1, 40.09], [3.74, 1.65, 39.64], [3.73, 4.18, 38.68], [1.59, 2.96, 38.66], [1.57, 0.63, 38.26], [1.58, 17.7, 38.14], [3.75, 1.99, 37.27], [2.55, 3.82, 36.93], [0.43, 4.22, 36.3], [2.71, 0.34, 36.35], [1.56, 2.11, 35.96], [-1.5, 18.02, 35.94], [2.66, 3.85, 34.59], [3.64, 1.48, 34.61], [0.54, 3.26, 34.19], [0.38, 17.65, 34.19], [-1.7, 18.05, 33.59], [1.56, 1.6, 33.29], [1.46, 4.19, 32.41], [3.52, 2.95, 32.34], [3.49, 0.64, 31.97], [-0.65, 17.68, 31.68], [1.32, 2.0, 30.95], [0.16, 3.78, 30.52], [2.27, 4.31, 30.03], [0.26, 0.32, 30.06], [3.29, 2.06, 29.66], [0.22, 18.16, 29.41], [2.69, 9.98, 40.84], [-0.57, 7.62, 40.76], [0.6, 9.36, 40.67], [2.59, 5.41, 40.49], [0.5, 5.92, 40.09], [1.63, 7.74, 39.64], [1.62, 10.27, 38.68], [-0.52, 9.05, 38.66], [-0.54, 6.73, 38.26], [1.58, 5.52, 38.14], [1.64, 8.08, 37.27], [0.44, 9.91, 36.93], [2.54, 10.32, 36.3], [0.6, 6.44, 36.35], [-0.55, 8.21, 35.96], [2.72, 5.84, 35.94], [0.65, 9.93, 34.59], [1.58, 7.59, 34.58], [2.76, 9.34, 34.16], [0.4, 5.5, 34.23], [2.54, 5.86, 33.59], [-0.48, 7.7, 33.19], [-0.42, 10.29, 32.41], [1.66, 9.06, 32.22], [1.5, 6.75, 31.92], [-0.56, 5.54, 31.74], [-0.32, 8.01, 30.73], [2.78, 9.85, 30.48], [0.69, 10.37, 30.14], [2.5, 6.46, 30.05], [1.75, 8.28, 29.23], [0.24, 5.63, 29.32], [0.58, 16.07, 40.84], [1.54, 13.72, 40.76], [-1.51, 15.46, 40.67], [0.48, 11.5, 40.49], [2.61, 12.01, 40.09], [-0.48, 13.84, 39.64], [-0.49, 16.36, 38.68], [1.59, 15.14, 38.66], [1.57, 12.82, 38.26], [-0.53, 11.61, 38.14], [-0.47, 14.18, 37.27], [-1.67, 16.01, 36.93], [0.43, 16.41, 36.3], [2.71, 12.53, 36.35], [1.56, 14.3, 35.96], [0.61, 11.93, 35.94], [-1.52, 16.03, 34.57], [-0.51, 13.68, 34.61], [0.6, 15.45, 34.17], [2.61, 11.56, 34.23], [0.52, 11.97, 33.61], [1.68, 13.82, 33.27], [1.56, 16.38, 32.34], [-0.55, 15.16, 32.3], [-0.4, 12.85, 31.88], [1.79, 11.66, 31.85], [1.73, 14.3, 30.9], [0.36, 16.09, 30.48], [-1.82, 16.45, 29.57], [0.85, 12.53, 30.05], [-0.42, 14.25, 29.76], [-1.25, 11.87, 29.5]], "relaxed_positions_A": [[2.11, 1.22, 7.16], [2.11, 18.28, 8.4], [-0.0, 2.44, 8.29], [2.11, 1.22, 9.58], [-0.0, 2.44, 10.81], [0.0, 0.0, 12.05], [2.11, 1.22, 12.05], [0.0, 2.44, 13.3], [2.11, 1.22, 14.57], [0.0, 0.0, 15.82], [0.0, 2.44, 15.82], [2.11, 1.22, 17.07], [0.0, 2.44, 18.34], [0.0, 0.0, 19.59], [2.11, 1.22, 19.59], [0.0, 2.44, 20.84], [2.11, 1.22, 22.1], [0.07, 0.0, 23.4], [0.06, 2.44, 23.43], [2.3, 1.28, 24.66], [0.26, 2.36, 26.04], [-1.82, 18.18, 27.58], [2.5, 1.23, 27.4], [0.88, 2.72, 28.45], [0.0, 4.88, 7.16], [2.11, 3.66, 8.4], [2.11, 6.09, 8.29], [-0.0, 4.87, 9.58], [2.11, 6.09, 10.81], [2.11, 3.66, 12.05], [0.0, 4.87, 12.05], [2.11, 6.09, 13.3], [0.0, 4.87, 14.57], [2.11, 3.66, 15.82], [2.11, 6.09, 15.82], [0.0, 4.87, 17.07], [2.11, 6.09, 18.34], [2.11, 3.66, 19.59], [0.0, 4.87, 19.59], [2.11, 6.09, 20.84], [0.0, 4.87, 22.1], [2.14, 3.67, 23.36], [2.1, 6.09, 23.27], [0.02, 4.83, 24.61], [2.05, 6.22, 25.64], [2.6, 3.7, 27.32], [0.36, 4.93, 27.07], [2.31, 6.08, 27.88], [2.11, 8.53, 7.16], [-0.0, 7.31, 8.4], [-0.0, 9.75, 8.29], [2.11, 8.53, 9.58], [-0.0, 9.75, 10.81], [0.0, 7.31, 12.05], [2.11, 8.53, 12.05], [0.0, 9.75, 13.3], [2.11, 8.53, 14.57], [0.0, 7.31, 15.82], [0.0, 9.75, 15.82], [2.11, 8.53, 17.07], [0.0, 9.75, 18.34], [0.0, 7.31, 19.59], [2.11, 8.53, 19.59], [0.0, 9.75, 20.84], [2.11, 8.53, 22.1], [-0.03, 7.31, 23.37], [-0.05, 9.76, 23.32], [2.01, 8.61, 24.53], [-0.18, 9.73, 25.82], [0.02, 7.33, 27.26], [2.02, 8.5, 26.95], [-0.42, 9.6, 28.23], [0.0, 12.19, 7.16], [2.11, 10.97, 8.4], [2.11, 13.4, 8.29], [-0.0, 12.18, 9.58], [2.11, 13.4, 10.81], [2.11, 10.97, 12.05], [0.0, 12.19, 12.05], [2.11, 13.4, 13.3], [0.0, 12.19, 14.57], [2.11, 10.97, 15.82], [2.11, 13.4, 15.82], [0.0, 12.19, 17.07], [2.11, 13.4, 18.34], [2.11, 10.97, 19.59], [0.0, 12.19, 19.59], [2.11, 13.4, 20.84], [0.0, 12.19, 22.1], [2.06, 10.98, 23.3], [2.1, 13.4, 23.34], [-0.15, 12.11, 24.58], [2.0, 13.2, 25.82], [1.69, 10.92, 27.49], [-0.44, 12.11, 27.15], [1.87, 13.77, 28.26], [2.11, 15.84, 7.16], [-0.0, 14.62, 8.4], [-0.0, 17.06, 8.29], [2.11, 15.84, 9.58], [-0.0, 17.06, 10.81], [0.0, 14.62, 12.05], [2.11, 15.84, 12.05], [0.0, 17.06, 13.3], [2.11, 15.84, 14.57], [0.0, 14.62, 15.82], [0.0, 17.06, 15.82], [2.11, 15.84, 17.07], [0.0, 17.06, 18.34], [0.0, 14.62, 19.59], [2.11, 15.84, 19.59], [0.0, 17.06, 20.84], [2.11, 15.84, 22.1], [0.01, 14.62, 23.33], [0.07, 17.07, 23.36], [2.19, 15.83, 24.55], [0.2, 17.17, 25.88], [-0.09, 14.44, 26.62], [2.19, 15.79, 26.97], [0.17, 16.21, 28.12], [0.56, 3.89, 40.91], [1.52, 1.53, 40.83], [2.7, 3.27, 40.74], [-1.64, 17.6, 40.56], [0.49, 18.1, 40.16], [3.73, 1.65, 39.71], [3.72, 4.18, 38.75], [1.58, 2.96, 38.73], [1.56, 0.64, 38.32], [1.57, 17.71, 38.21], [3.74, 1.99, 37.34], [2.54, 3.82, 37.0], [0.42, 4.23, 36.37], [2.7, 0.35, 36.42], [1.55, 2.12, 36.03], [-1.52, 18.03, 36.01], [2.66, 3.85, 34.65], [3.63, 1.48, 34.67], [0.54, 3.26, 34.24], [0.39, 17.64, 34.24], [-1.7, 18.05, 33.63], [1.56, 1.6, 33.34], [1.46, 4.18, 32.44], [3.52, 2.95, 32.38], [3.5, 0.65, 32.0], [-0.65, 17.68, 31.72], [1.33, 1.99, 30.98], [0.19, 3.78, 30.55], [2.3, 4.31, 30.08], [0.27, 0.3, 30.09], [3.3, 2.06, 29.68], [0.23, 18.14, 29.46], [2.67, 9.98, 40.91], [-0.59, 7.63, 40.83], [0.59, 9.37, 40.74], [2.58, 5.41, 40.56], [0.49, 5.92, 40.16], [1.62, 7.75, 39.71], [1.61, 10.27, 38.75], [-0.53, 9.05, 38.73], [-0.55, 6.73, 38.32], [1.57, 5.52, 38.21], [1.63, 8.09, 37.34], [0.43, 9.92, 37.0], [2.53, 10.32, 36.37], [0.59, 6.44, 36.42], [-0.56, 8.21, 36.03], [2.7, 5.84, 36.01], [0.64, 9.92, 34.66], [1.56, 7.59, 34.62], [2.75, 9.34, 34.21], [0.39, 5.49, 34.28], [2.54, 5.86, 33.64], [-0.48, 7.7, 33.22], [-0.43, 10.27, 32.45], [1.65, 9.05, 32.26], [1.49, 6.73, 31.97], [-0.56, 5.54, 31.79], [-0.3, 8.02, 30.75], [2.76, 9.84, 30.51], [0.68, 10.36, 30.18], [2.49, 6.48, 30.1], [1.78, 8.29, 29.22], [0.28, 5.68, 29.4], [0.56, 16.08, 40.91], [1.52, 13.72, 40.83], [-1.52, 15.46, 40.74], [0.47, 11.5, 40.56], [2.6, 12.01, 40.16], [-0.49, 13.84, 39.71], [-0.5, 16.37, 38.75], [1.58, 15.14, 38.73], [1.56, 12.82, 38.32], [-0.54, 11.61, 38.21], [-0.48, 14.18, 37.34], [-1.68, 16.01, 37.0], [0.42, 16.41, 36.37], [2.7, 12.53, 36.42], [1.55, 14.3, 36.03], [0.59, 11.94, 36.01], [-1.53, 16.03, 34.62], [-0.52, 13.67, 34.66], [0.59, 15.44, 34.21], [2.6, 11.55, 34.29], [0.51, 11.96, 33.66], [1.68, 13.81, 33.32], [1.55, 16.38, 32.38], [-0.56, 15.16, 32.32], [-0.42, 12.85, 31.94], [1.77, 11.66, 31.89], [1.7, 14.3, 30.96], [0.37, 16.09, 30.5], [-1.81, 16.43, 29.62], [0.8, 12.52, 30.09], [-0.46, 14.25, 29.82], [-1.31, 11.86, 29.56]], "largest_force_eV_per_A": 0.025}, "run_times": ["structure search with the learned potential PET-MAD and D3 (216 atoms): 473 s on 16 vCPUs (AMD EPYC).", "r²SCAN+rVV10 potentials and edges of a bulk crystal in our DFT code (8 atoms): 4 s on 16 vCPUs (AMD EPYC).", "HSE06 band edges of a bulk crystal in our DFT code (8 atoms): 5 s on 16 vCPUs (AMD EPYC).", "r²SCAN+rVV10 relaxation of a slab in our DFT code, 3 runs (96 to 216 atoms): 91 to 720 s each on 16 vCPUs (Intel Xeon).", "r²SCAN+rVV10 single point of a slab in our DFT code, 3 runs (96 to 216 atoms): 82 to 421 s each on 16 vCPUs (Intel Xeon)."]}